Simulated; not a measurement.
{"formula": "LuSI", "space_group": "Pmmn", "property": "Bader charges", "method": {"name": "r²SCAN+rVV10, with Bader's analysis of the density", "program": "our DFT code", "known_error": "In our tests on over 100 crystals, our DFT code's and VASP's mean charges of an element differed by 0.01 e in the median, and by about 0.3 e at most, in perchlorates, where our DFT code's match a calculation with all the electrons."}, "notes": ["A Bader charge is not an oxidation state: in a salt it's usually smaller, and in an alloy it also counts how the atoms share the space.", "Our own script averages the atoms' charges, and gives any maximum of the density on a bond between two like atoms of a non-metal or metalloid to those atoms.", "The values leave out spin–orbit coupling.", "The remaining notes are on the crystal's structure and ground state.", "The gap in r²SCAN+rVV10 is typically 20 to 30% too narrow, by our tests.", "With spin–orbit coupling a gap in r²SCAN+rVV10 is usually too narrow, so it needn't be nearer the real one than the gap without."], "caution": "The crystal's structure or ground state is in some doubt; see the notes after the results.", "values": {"mean_charges_e": {"Lu": 1.97, "S": -1.34, "I": -0.64}, "mean_basin_volumes_Å3": {"Lu": 14.2, "S": 30.9, "I": 51.2}}, "structure": {"origin_choice": 2, "cell": {"a": 4.053, "b": 5.239, "c": 9.077}, "sites": [["Lu", "2a", 0.25, 0.25, 0.1178], ["S", "2b", 0.25, 0.75, 0.075], ["I", "2b", 0.25, 0.75, 0.6433]], "relaxed_in": "r²SCAN+rVV10", "starting_structure": "a guess, made by putting other elements into another crystal's structure, and relaxing or resizing it with learned potentials"}, "ground_state": {"method": "r²SCAN+rVV10", "program": "our DFT code", "energy_above_hull_meV_per_atom": 0, "magnetic_order": "none"}, "notes_on_the_results": {"notes": ["The remaining notes are on the crystal's structure and ground state.", "Learned potentials relaxed some other structures of this formula and put them higher, and DFT didn't calculate them, so one may still be lower."]}, "run_times": {"this_property": ["Our DFT code, r²SCAN+rVV10 single point with Bader charges (6 atoms, 210 k-points): 13 s on 4 vCPUs (AMD EPYC)."]}}